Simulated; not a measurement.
{"material": "I4/mmm Ba₂HfS₄(110) on R-3m YOF(01-12)", "family": "junctions of semiconductors and insulators", "design": {"substrate": "YOF", "film": "Ba2HfS4", "fit": 1}, "method": "One abrupt interface between two stoichiometric slabs in vacuum, at 0 K, with the film strained to the substrate. Indices are on the axes of each space group's standard setting. Each crystal was relaxed beforehand in r²SCAN+rVV10 in VASP. The learned potential PET-MAD ranked its faces and endings, and with D3 chose the arrangement, and but for magnetic metals and some other magnets set the film's thinning and inner displacements and each slab's far face, which DFT holds as they are. r²SCAN+rVV10 in our DFT code (PAW, 480 eV, dipole correction) relaxed up to 6 Å on each side of the interface, and the same atoms of each slab alone, for up to three pairs of endings. The values are those of the pair with the highest work of separation less the cost of its two cuts, which is the potential's less what the bare slabs gain in DFT. Band edges are those of the unstrained bulk crystals in HSE06, plus any spin–orbit shift from r²SCAN in VASP, lined up by the atoms' potentials in each slab's middle, and followed to the interface along any field there.", "check_against_measurements": {"summary": "The valence offsets were compared with published measurements on 103 pairs, whatever face was measured, and the conduction offsets on 40, many of them derived from measured gaps. They were 0.91 and 0.93 eV off (root mean square). Half of the valence offsets were within 0.38 eV, but 19 missed by over 1 eV, and the worst by 3.9 eV. Sorted afterwards, those with a face that is said to be made neutral by a partly filled plane, or with a warning of a field, did no better than predicting no change, and those with a gap of over 6 eV were about 1.2 eV off. The work and the dipole are unchecked. About a fifth of the library was added after this comparison: most of its magnets, ordered alloys and semimetals, every crystal of over 24 atoms, and those with Pr, Nd or a noble gas.", "properties": {"valence offset": {"bar": "missed, with a mean error in a change of 0.92 eV, against a bar of 0.35 and 1.76 for predicting no change", "least_change_taken_as_resolved": "0.95 eV"}, "conduction offset": {"bar": "missed, with a mean error in a change of 0.70 eV, against a bar of 0.35 and 1.42 for predicting no change", "least_change_taken_as_resolved": "0.95 eV"}}}, "known_limit": "Our DFT code often warns that a k-mesh, which is shifted off Γ, lacks the crystal's symmetry. For 107 bulk crystals with that warning, the HSE06 gaps were within 0.1 eV of VASP's. Its effect on the slabs is untested.", "warnings": ["Nothing tests how far the two crystals would react in time, or whether this interface could be grown. Other faces, endings or oxygen contents can give very different values."], "caution": "Some of these results are doubtful; see the notes after them.", "substrate": {"formula": "YOF", "space_group": "R-3m", "lattice_lengths_A": [3.786, 3.786, 18.832], "face": "(01-12)", "cells_in_the_ending": 1, "outer_planes_before_relaxing": "OF, Y₂ at 0.8 Å, OF at 1.6 Å", "on_the_relaxed_bare_face": "each element's outermost atom lies at a depth of 0.0 Å for F, 0.1 Å for O and 0.9 Å for Y", "hse06_gap_eV": 6.66, "r2scan_rvv10_gap_without_spin_orbit_coupling_eV": 5.47, "spin_orbit_coupling_included": true, "bare_ionisation_energy_eV": 7.59, "bare_electron_affinity_eV": 0.93}, "film": {"formula": "Ba2HfS4", "space_group": "I4/mmm", "lattice_lengths_A": [4.922, 4.922, 15.737], "face": "(110)", "cells_in_the_ending": 1, "outer_planes_before_relaxing": "S, Ba₂HfS₂ at 1.7 Å (the cut goes through a plane of S₂, and leaves it partly filled, with S)", "on_the_relaxed_bare_face": "each element's outermost atom lies at a depth of 0.0 Å for S, 1.4 Å for Hf and 1.7 Å for Ba", "note": "The lattice lengths are the unstrained crystal's, and the bare levels the strained film's.", "hse06_gap_eV": 1.62, "r2scan_rvv10_gap_without_spin_orbit_coupling_eV": 1.15, "spin_orbit_coupling_included": true, "bare_ionisation_energy_eV": 6.58, "bare_electron_affinity_eV": 4.96}, "fit": "2 cells of Ba₂HfS₄(110) on 4 of YOF(01-12), with [1-10] along [01-1-1], in 100.7 Å² and 242 atoms; the film is strained by −3.8% and −4.5% in the plane and +3.7% along its normal", "values": {"valence_offset_eV": 2.73, "conduction_offset_eV": -2.3, "work_of_separation_J_per_m2": 0.93, "shortest_distance_across_A": 1.91, "interface_dipole_eV": 1.73, "alignment": "straddling (type I), with the lower conduction edge in Ba₂HfS₄ and the higher valence edge in Ba₂HfS₄"}, "standard_errors": {}, "definitions": {"valence_offset_eV": "The film's valence edge less the substrate's.", "conduction_offset_eV": "The film's conduction edge less the substrate's.", "work_of_separation_J_per_m2": "The energy to part the interface into two relaxed slabs, with the film still strained.", "shortest_distance_across_A": "The shortest distance between an atom of the substrate and one of the film.", "interface_dipole_eV": "How far joining raises the film's levels against the substrate's, from where a common vacuum level puts them."}, "search": ["the learned potential PET-MAD, with D3's dispersion, relaxed 32 placings, and has a work of separation of 1.06 J/m² for this one", "YOF ends, before relaxing and in one cell of its face, in OF, Y₂ at 0.8 Å, OF at 1.6 Å", "Ba₂HfS₄ ends, before relaxing and in one cell of its face, in S, Ba₂HfS₂ at 1.7 Å (the cut goes through a plane of S₂, and leaves it partly filled, with S)"], "other_endings": [], "bonding": "shortest distance across 1.91 Å (Hf–O, the film's atom first); contacts within 1.17 times their covalent radii and 0.7 Å of both atoms' shortest: Hf–O 1.0 per nm² at 1.91 Å, Hf–F 1.0 per nm² at 2.05 Å, Ba–F 2.0 per nm² at 2.71–3.03 Å, S–Y 7.0 per nm² at 2.74–3.29 Å, Ba–O 1.0 per nm² at 3.26 Å", "structure": {"cell_A": [[0.0, 6.647, 0.0], [-15.144, 0.0, 0.0], [0.0, 0.0, 57.6]], "symbols": "O F Y Y F O O F Y Y F O O F Y Y F O O F Y Y F O O F Y Y F O O F Y Y F O O F Y Y F O O F Y Y F O O F Y Y F O O F Y Y F O O F Y Y F O O F Y Y F O O F Y Y F O O F Y Y F O O F Y Y F O O F Y Y F O O F Y Y F O O F Y Y F O O F Y Y F O O F Y Y F O O F Y Y F O O F Y Y F O O F Y Y F O O F Y Y F O S Ba Ba Hf S S S S Ba Ba Hf S S S S Ba Ba Hf S S S S Ba Ba Hf S S S S Ba Ba Hf S S S S Ba Ba Hf S S S S Ba Ba Hf S S S S Ba Ba Hf S S S S Ba Ba Hf S S S S Ba Ba Hf S S S S Ba Ba Hf S S S S Ba Ba Hf S S S S Ba Ba Hf S S S S Ba Ba Hf S S S", "substrate_atoms": 144, "positions_from_the_learned_potential_A": [[-11.36, 4.6, 7.28], [-9.47, 1.25, 7.14], [-11.35, 2.54, 8.03], [-9.46, 5.51, 8.05], [-7.57, 0.27, 8.76], [-9.46, 3.37, 8.87], [-9.46, 5.73, 10.3], [-11.36, 2.28, 10.38], [-9.46, 3.61, 11.09], [-7.57, 6.62, 11.16], [-9.46, 1.32, 11.86], [-7.57, 4.49, 11.93], [-11.36, 0.18, 13.43], [-9.47, 3.33, 13.49], [-11.36, 4.68, 14.18], [-9.47, 1.06, 14.28], [-7.57, 2.41, 14.97], [-9.47, 5.57, 15.03], [-9.47, 1.26, 16.53], [-11.36, 4.41, 16.59], [-9.47, 5.76, 17.27], [-11.36, 2.14, 17.38], [-9.47, 3.49, 18.06], [-7.57, 6.64, 18.12], [-11.38, 2.34, 19.67], [-9.5, 5.48, 19.69], [-11.38, 0.18, 20.36], [-9.48, 3.22, 20.49], [-7.67, 4.49, 21.17], [-9.46, 1.04, 21.19], [-9.56, 3.37, 22.84], [-11.35, 6.61, 22.9], [-9.29, 1.16, 23.34], [-11.31, 4.47, 23.77], [-9.13, 5.77, 24.34], [-7.51, 1.95, 24.23], [-7.57, 4.6, 7.28], [-5.68, 1.25, 7.14], [-7.57, 2.54, 8.03], [-5.68, 5.51, 8.05], [-3.79, 0.27, 8.76], [-5.68, 3.37, 8.87], [-5.68, 5.73, 10.3], [-7.57, 2.28, 10.38], [-5.68, 3.61, 11.09], [-3.79, 6.62, 11.16], [-5.68, 1.32, 11.86], [-3.79, 4.49, 11.93], [-7.57, 0.18, 13.43], [-5.68, 3.33, 13.49], [-7.57, 4.68, 14.18], [-5.68, 1.06, 14.28], [-3.79, 2.41, 14.97], [-5.68, 5.57, 15.03], [-5.68, 1.26, 16.53], [-7.57, 4.41, 16.59], [-5.68, 5.76, 17.27], [-7.57, 2.14, 17.38], [-5.68, 3.49, 18.06], [-3.79, 6.64, 18.12], [-7.6, 2.31, 19.63], [-5.7, 5.46, 19.69], [-7.55, 0.14, 20.34], [-5.73, 3.19, 20.42], [-3.81, 4.58, 21.12], [-5.64, 1.03, 21.19], [-5.78, 3.37, 22.61], [-7.44, 6.44, 22.68], [-5.64, 1.21, 23.43], [-7.59, 4.13, 23.66], [-5.69, 5.32, 24.4], [-3.93, 2.33, 24.25], [-3.78, 4.6, 7.28], [-1.89, 1.25, 7.14], [-3.78, 2.54, 8.03], [-1.89, 5.51, 8.05], [-0.0, 0.27, 8.76], [-1.89, 3.37, 8.87], [-1.89, 5.73, 10.3], [-3.78, 2.28, 10.38], [-1.89, 3.61, 11.09], [-0.0, 6.62, 11.16], [-1.89, 1.32, 11.86], [-0.0, 4.49, 11.93], [-3.79, 0.18, 13.43], [-1.89, 3.33, 13.49], [-3.79, 4.68, 14.18], [-1.89, 1.06, 14.28], [-0.0, 2.41, 14.97], [-1.89, 5.57, 15.03], [-1.89, 1.26, 16.53], [-3.79, 4.41, 16.59], [-1.89, 5.76, 17.27], [-3.79, 2.14, 17.38], [-1.89, 3.49, 18.06], [-0.0, 6.64, 18.12], [-3.77, 2.35, 19.62], [-1.84, 5.5, 19.75], [-3.75, 0.23, 20.35], [-1.88, 3.22, 20.46], [-15.02, 4.59, 21.28], [-1.89, 1.13, 21.29], [-1.88, 3.53, 22.7], [-3.7, 6.57, 22.87], [-1.96, 1.47, 23.62], [-3.9, 4.29, 23.35], [-2.22, 1.77, 26.11], [-0.0, 2.28, 24.36], [-15.14, 4.6, 7.28], [-13.25, 1.25, 7.14], [-15.14, 2.54, 8.03], [-13.25, 5.51, 8.05], [-11.36, 0.27, 8.76], [-13.25, 3.37, 8.87], [-13.25, 5.73, 10.3], [-15.14, 2.28, 10.38], [-13.25, 3.61, 11.09], [-11.36, 6.62, 11.16], [-13.25, 1.32, 11.86], [-11.36, 4.49, 11.93], [-15.14, 0.18, 13.43], [-13.25, 3.33, 13.49], [0.0, 4.68, 14.18], [-13.25, 1.06, 14.28], [-11.36, 2.41, 14.97], [-13.25, 5.57, 15.03], [-13.25, 1.26, 16.53], [-15.14, 4.41, 16.59], [-13.25, 5.76, 17.27], [0.0, 2.14, 17.38], [-13.25, 3.49, 18.06], [-11.36, 6.64, 18.12], [-15.11, 2.36, 19.66], [-13.25, 5.51, 19.72], [-0.03, 0.23, 20.38], [-13.21, 3.23, 20.53], [-11.35, 4.62, 21.24], [-13.3, 1.07, 21.34], [-13.09, 3.4, 22.89], [-0.18, 6.59, 22.95], [-13.41, 1.25, 23.54], [-15.09, 4.3, 23.56], [-13.4, 5.71, 24.44], [-11.03, 5.02, 25.91], [-10.29, 1.26, 50.46], [-4.96, 3.51, 48.67], [-8.05, 0.19, 48.67], [-10.29, 3.18, 49.08], [-7.92, 3.73, 49.19], [-5.09, 0.4, 49.17], [-10.29, 5.14, 47.18], [-10.28, 1.93, 47.02], [-4.82, 0.18, 45.23], [-8.19, 3.5, 45.22], [-10.29, 0.1, 45.39], [-7.77, 0.18, 45.31], [-5.24, 3.51, 45.31], [-10.29, 1.81, 43.52], [-10.29, 5.14, 43.52], [-4.84, 3.48, 41.71], [-8.16, 0.15, 41.71], [-10.29, 3.48, 41.72], [-7.79, 3.45, 41.71], [-5.22, 0.17, 41.71], [-10.29, 5.13, 39.91], [-10.29, 1.81, 39.91], [-4.84, 0.16, 38.1], [-8.16, 3.47, 38.1], [-10.29, 0.15, 38.11], [-7.79, 0.13, 38.1], [-5.22, 3.49, 38.11], [-10.29, 1.81, 36.3], [-10.29, 5.14, 36.3], [-4.84, 3.48, 34.5], [-8.16, 0.15, 34.49], [-10.29, 3.48, 34.5], [-7.79, 3.45, 34.49], [-5.22, 0.17, 34.5], [-10.29, 5.13, 32.69], [-10.29, 1.81, 32.69], [-4.87, 0.13, 31.04], [-8.17, 3.47, 31.06], [-10.2, 0.17, 30.79], [-7.76, 0.13, 31.2], [-5.26, 3.46, 31.18], [-9.96, 1.77, 28.94], [-10.05, 5.07, 29.08], [-4.84, 3.39, 26.9], [-8.21, 0.2, 26.89], [-10.52, 3.6, 27.08], [-7.96, 3.72, 26.64], [-5.13, 0.29, 26.88], [-11.15, 1.87, 25.26], [-2.72, 4.58, 50.46], [-12.53, 0.19, 48.67], [-0.48, 3.51, 48.67], [-2.72, 6.5, 49.08], [-0.35, 0.41, 49.19], [-12.66, 3.73, 49.17], [-2.71, 1.81, 47.18], [-2.71, 5.26, 47.02], [-12.39, 3.51, 45.23], [-0.62, 0.18, 45.22], [-2.72, 3.43, 45.39], [-0.2, 3.51, 45.31], [-12.81, 0.19, 45.31], [-2.72, 5.13, 43.52], [-2.72, 1.81, 43.52], [-12.42, 0.16, 41.71], [-0.59, 3.47, 41.71], [-2.72, 0.15, 41.72], [-0.22, 0.13, 41.71], [-12.79, 3.49, 41.71], [-2.72, 1.81, 39.91], [-2.72, 5.14, 39.91], [-12.42, 3.48, 38.1], [-0.59, 0.15, 38.1], [-2.72, 3.48, 38.11], [-0.22, 3.45, 38.1], [-12.79, 0.17, 38.11], [-2.72, 5.13, 36.3], [-2.72, 1.81, 36.3], [-12.42, 0.16, 34.5], [-0.59, 3.47, 34.49], [-2.72, 0.15, 34.5], [-0.22, 0.13, 34.49], [-12.79, 3.49, 34.5], [-2.72, 1.81, 32.69], [-2.72, 5.14, 32.69], [-12.39, 3.47, 30.94], [-0.59, 0.14, 30.94], [-2.8, 3.46, 30.85], [-0.29, 3.51, 30.87], [-12.72, 0.17, 30.86], [-3.07, 5.03, 28.96], [-2.91, 1.72, 29.14], [-12.44, 0.03, 27.57], [-0.59, 3.35, 27.58], [-2.64, 0.1, 27.24], [-0.23, 0.02, 27.82], [-12.85, 3.33, 27.91], [-2.14, 5.21, 25.33]], "relaxed_positions_A": [[-11.36, 4.6, 7.28], [-9.47, 1.25, 7.14], [-11.35, 2.54, 8.03], [-9.46, 5.51, 8.05], [-7.57, 0.27, 8.76], [-9.46, 3.37, 8.87], [-9.46, 5.73, 10.3], [-11.36, 2.28, 10.38], [-9.46, 3.61, 11.09], [-7.57, 6.62, 11.16], [-9.46, 1.32, 11.86], [-7.57, 4.49, 11.93], [-11.36, 0.18, 13.43], [-9.47, 3.33, 13.49], [-11.36, 4.68, 14.18], [-9.47, 1.06, 14.28], [-7.57, 2.41, 14.97], [-9.47, 5.57, 15.03], [-9.47, 1.26, 16.53], [-11.36, 4.41, 16.59], [-9.47, 5.76, 17.27], [-11.36, 2.14, 17.38], [-9.47, 3.49, 18.06], [-7.57, 6.64, 18.12], [-11.38, 2.33, 19.65], [-9.5, 5.49, 19.66], [-11.38, 0.18, 20.37], [-9.48, 3.22, 20.5], [-7.65, 4.5, 21.1], [-9.46, 1.05, 21.17], [-9.54, 3.38, 22.81], [-11.35, 6.6, 22.86], [-9.3, 1.16, 23.34], [-11.29, 4.47, 23.78], [-9.17, 5.74, 24.28], [-7.52, 1.93, 24.21], [-7.57, 4.6, 7.28], [-5.68, 1.25, 7.14], [-7.57, 2.54, 8.03], [-5.68, 5.51, 8.05], [-3.79, 0.27, 8.76], [-5.68, 3.37, 8.87], [-5.68, 5.73, 10.3], [-7.57, 2.28, 10.38], [-5.68, 3.61, 11.09], [-3.79, 6.62, 11.16], [-5.68, 1.32, 11.86], [-3.79, 4.49, 11.93], [-7.57, 0.18, 13.43], [-5.68, 3.33, 13.49], [-7.57, 4.68, 14.18], [-5.68, 1.06, 14.28], [-3.79, 2.41, 14.97], [-5.68, 5.57, 15.03], [-5.68, 1.26, 16.53], [-7.57, 4.41, 16.59], [-5.68, 5.76, 17.27], [-7.57, 2.14, 17.38], [-5.68, 3.49, 18.06], [-3.79, 6.64, 18.12], [-7.59, 2.3, 19.61], [-5.69, 5.47, 19.66], [-7.54, 0.14, 20.35], [-5.73, 3.19, 20.44], [-3.82, 4.57, 21.11], [-5.64, 1.03, 21.18], [-5.8, 3.36, 22.61], [-7.47, 6.43, 22.64], [-5.64, 1.18, 23.46], [-7.58, 4.11, 23.7], [-5.71, 5.39, 24.31], [-3.91, 2.3, 24.18], [-3.78, 4.6, 7.28], [-1.89, 1.25, 7.14], [-3.78, 2.54, 8.03], [-1.89, 5.51, 8.05], [-0.0, 0.27, 8.76], [-1.89, 3.37, 8.87], [-1.89, 5.73, 10.3], [-3.78, 2.28, 10.38], [-1.89, 3.61, 11.09], [-0.0, 6.62, 11.16], [-1.89, 1.32, 11.86], [-0.0, 4.49, 11.93], [-3.79, 0.18, 13.43], [-1.89, 3.33, 13.49], [-3.79, 4.68, 14.18], [-1.89, 1.06, 14.28], [0.0, 2.41, 14.97], [-1.89, 5.57, 15.03], [-1.89, 1.26, 16.53], [-3.79, 4.41, 16.59], [-1.89, 5.76, 17.27], [-3.79, 2.14, 17.38], [-1.89, 3.49, 18.06], [0.0, 6.64, 18.12], [-3.77, 2.34, 19.61], [-1.85, 5.5, 19.73], [-3.76, 0.22, 20.37], [-1.88, 3.22, 20.47], [-15.03, 4.59, 21.26], [-1.89, 1.13, 21.27], [-1.87, 3.53, 22.68], [-3.7, 6.55, 22.82], [-1.95, 1.45, 23.63], [-3.91, 4.28, 23.37], [-2.22, 1.8, 26.07], [0.0, 2.29, 24.32], [-15.14, 4.6, 7.28], [-13.25, 1.25, 7.14], [-15.14, 2.54, 8.03], [-13.25, 5.51, 8.05], [-11.36, 0.27, 8.76], [-13.25, 3.37, 8.87], [-13.25, 5.73, 10.3], [-15.14, 2.28, 10.38], [-13.25, 3.61, 11.09], [-11.36, 6.62, 11.16], [-13.25, 1.32, 11.86], [-11.36, 4.49, 11.93], [-15.14, 0.18, 13.43], [-13.25, 3.33, 13.49], [0.0, 4.68, 14.18], [-13.25, 1.06, 14.28], [-11.36, 2.41, 14.97], [-13.25, 5.57, 15.03], [-13.25, 1.26, 16.53], [-15.14, 4.41, 16.59], [-13.25, 5.76, 17.27], [0.0, 2.14, 17.38], [-13.25, 3.49, 18.06], [-11.36, 6.64, 18.12], [-15.11, 2.36, 19.65], [-13.25, 5.51, 19.69], [-0.02, 0.23, 20.4], [-13.2, 3.23, 20.54], [-11.35, 4.61, 21.19], [-13.29, 1.08, 21.32], [-13.08, 3.41, 22.86], [-0.15, 6.59, 22.9], [-13.4, 1.27, 23.54], [-15.09, 4.31, 23.55], [-13.37, 5.71, 24.38], [-11.03, 5.03, 25.9], [-10.32, 1.28, 50.44], [-4.99, 3.54, 48.65], [-8.07, 0.21, 48.65], [-10.32, 3.2, 49.06], [-7.95, 3.75, 49.17], [-5.11, 0.43, 49.14], [-10.31, 5.16, 47.16], [-10.31, 1.96, 47.0], [-4.84, 0.21, 45.21], [-8.21, 3.53, 45.2], [-10.31, 0.13, 45.36], [-7.8, 0.21, 45.29], [-5.26, 3.53, 45.29], [-10.31, 1.83, 43.49], [-10.32, 5.16, 43.5], [-4.87, 3.5, 41.69], [-8.19, 0.17, 41.69], [-10.32, 3.5, 41.69], [-7.81, 3.48, 41.69], [-5.25, 0.19, 41.69], [-10.31, 5.16, 39.89], [-10.32, 1.84, 39.89], [-4.87, 0.18, 38.08], [-8.19, 3.49, 38.08], [-10.32, 0.18, 38.08], [-7.81, 0.15, 38.08], [-5.25, 3.51, 38.08], [-10.31, 1.83, 36.28], [-10.32, 5.16, 36.28], [-4.87, 3.5, 34.47], [-8.19, 0.17, 34.47], [-10.32, 3.5, 34.48], [-7.81, 3.48, 34.47], [-5.25, 0.19, 34.48], [-10.31, 5.16, 32.67], [-10.32, 1.84, 32.67], [-4.87, 0.16, 31.03], [-8.19, 3.49, 31.08], [-10.21, 0.2, 30.79], [-7.76, 0.16, 31.14], [-5.28, 3.49, 30.99], [-9.97, 1.81, 28.94], [-10.05, 5.11, 29.05], [-4.9, 3.43, 27.13], [-8.22, 0.24, 26.91], [-10.53, 3.62, 27.09], [-7.96, 3.75, 26.58], [-5.13, 0.32, 26.81], [-11.14, 1.89, 25.23], [-2.74, 4.61, 50.44], [-12.56, 0.21, 48.65], [-0.5, 3.53, 48.65], [-2.74, 6.53, 49.06], [-0.38, 0.43, 49.17], [-12.68, 3.75, 49.14], [-2.74, 1.84, 47.16], [-2.74, 5.28, 47.0], [-12.41, 3.53, 45.21], [-0.64, 0.2, 45.2], [-2.74, 3.45, 45.36], [-0.22, 3.53, 45.29], [-12.83, 0.21, 45.29], [-2.74, 5.16, 43.49], [-2.74, 1.84, 43.5], [-12.44, 0.18, 41.69], [-0.62, 3.49, 41.69], [-2.74, 0.18, 41.69], [-0.24, 0.15, 41.69], [-12.82, 3.51, 41.69], [-2.74, 1.83, 39.89], [-2.74, 5.16, 39.89], [-12.44, 3.5, 38.08], [-0.62, 0.17, 38.08], [-2.74, 3.5, 38.08], [-0.24, 3.48, 38.08], [-12.82, 0.19, 38.08], [-2.74, 5.16, 36.28], [-2.74, 1.84, 36.28], [-12.44, 0.18, 34.47], [-0.62, 3.49, 34.47], [-2.74, 0.18, 34.48], [-0.24, 0.15, 34.47], [-12.82, 3.51, 34.48], [-2.74, 1.83, 32.67], [-2.74, 5.16, 32.67], [-12.41, 3.5, 30.93], [-0.59, 0.17, 30.91], [-2.79, 3.49, 30.85], [-0.29, 3.53, 30.83], [-12.73, 0.19, 30.81], [-3.0, 5.1, 28.97], [-2.91, 1.77, 29.1], [-12.42, 0.06, 27.58], [-0.61, 3.38, 27.57], [-2.63, 0.15, 27.21], [-0.22, 0.08, 27.75], [-12.86, 3.37, 27.87], [-2.12, 5.26, 25.28]], "largest_force_eV_per_A": 0.066}, "notes_on_the_results": {"warnings": ["In the slab of Ba₂HfS₄, the elements' potentials have shifted from the bulk's by amounts that differ by 0.26 eV, and their mean places its edges.", "Ba₂HfS₄'s bare levels, and so the dipole, are those of its partly filled plane, and may be far from a real surface's. So may the line-up, where the crystals hardly bond.", "The joined cell has rearranged, moving an atom of F in YOF by 3.4 Å, and another search could end elsewhere.", "The crystals have begun to react or mix, and the values include that. These atoms have lost at least half of their shortest bonds to their own crystal, and are bonded to the other: 1 F of YOF (from Y to Hf) and 1 O of YOF (from Y to Hf)."]}, "run_times": ["structure search with the learned potential PET-MAD and D3 (242 atoms): 1,000 s on 16 vCPUs (AMD EPYC).", "r²SCAN+rVV10 potentials and edges of a bulk crystal in our DFT code, 2 runs (6 to 7 atoms): 10 to 11 s each on 16 vCPUs (AMD EPYC).", "HSE06 band edges of a bulk crystal in our DFT code, 2 runs (6 to 7 atoms): 9 s each on 16 vCPUs (AMD EPYC).", "r²SCAN+rVV10 relaxation of a slab in our DFT code (242 atoms): 669 s on 60 vCPUs (AMD EPYC).", "r²SCAN+rVV10 single point of a slab in our DFT code (242 atoms): 189 s on 60 vCPUs (AMD EPYC).", "r²SCAN+rVV10 relaxation of a slab in our DFT code, 2 runs (98 to 144 atoms): 189 to 281 s each on 16 vCPUs (Intel Xeon).", "r²SCAN+rVV10 single point of a slab in our DFT code, 2 runs (98 to 144 atoms): 102 to 114 s each on 16 vCPUs (AMD EPYC)."]}